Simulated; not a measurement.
{"material": "amorphous Al₅₀Si₅₀ oxynitride with 12% N", "family": "silicate, aluminate and oxynitride glasses", "design": {"Al": 50, "Mg": 0, "Sr": 0, "La": 0, "Y": 0, "Sc": 0, "Ta": 0, "Ti": 0, "nitrogen": 12}, "nominal_atomic_percent": {"Al": 18.86, "Si": 18.86, "O": 54.8, "N": 7.47}, "method": "One small cell of this glass, which a learned potential quenched from the melt. r²SCAN in the DFT code relaxed the atoms without spin, in a cell whose volume the potential had set, and HSE06 was run on the result. A gap lies between a cell's highest filled and lowest empty levels at Γ, so tail and defect states count. The formation energy is from the elements' crystals and O₂ and N₂ molecules, with no correction. The quench is many orders of magnitude faster than any real melt's, and the glass has no hydrogen or pores, so a deposited film may be denser or lighter. This composition may crystallise, unmix or lose nitrogen when it is really melted.", "check_against_measurements": "None of these values has been checked against measurements.", "atoms_in_the_cell": {"Al": 14, "N": 6, "O": 42, "Si": 15}, "shows_crystalline_order": false, "formation_energy_ev_per_atom": -2.718, "r2scan_gap_ev": 4.256, "hse06_gap_ev": 5.242, "relaxation": {"converged": true, "steps": 5, "energy_change_ev": -0.073, "largest_force_left_ev_per_angstrom": 0.055}, "structure_from_the_learned_potential": {"cubic_cell_side_angstrom": 9.955, "positions_angstrom": {"Al": [[4.13, 6.273, 0.809], [2.864, 8.471, 1.783], [1.539, 9.759, 6.806], [8.252, 3.616, 4.293], [8.171, 7.509, 9.514], [3.16, 6.59, 7.63], [5.91, 0.401, 8.773], [1.266, 4.966, 6.408], [6.373, 2.727, 7.082], [5.318, 8.669, 3.034], [9.401, 1.635, 2.382], [8.092, 4.794, 7.074], [4.787, 2.953, 0.442], [7.831, 9.139, 4.194]], "N": [[4.535, 3.172, 6.655], [7.905, 5.397, 3.913], [1.153, 4.411, 0.487], [4.862, 4.756, 0.142], [3.318, 2.368, 1.348], [6.689, 9.891, 2.874]], "O": [[2.786, 0.985, 7.081], [9.195, 7.884, 4.073], [7.795, 9.661, 5.804], [6.142, 2.297, 1.257], [4.738, 9.328, 8.072], [7.651, 2.342, 3.305], [6.134, 9.694, 0.356], [2.424, 2.811, 8.844], [3.814, 9.767, 2.798], [9.867, 3.012, 3.677], [4.859, 1.935, 8.81], [3.002, 5.635, 6.026], [2.085, 4.357, 3.125], [7.4, 6.224, 6.355], [1.775, 5.62, 8.062], [6.815, 4.114, 8.185], [7.144, 1.21, 7.717], [8.104, 8.171, 1.182], [8.429, 0.9, 1.128], [4.84, 5.703, 7.52], [2.281, 1.774, 3.776], [2.506, 6.473, 1.512], [7.694, 3.39, 5.975], [7.977, 8.831, 8.363], [5.372, 5.278, 4.936], [9.612, 6.528, 9.462], [9.411, 0.263, 3.584], [1.358, 9.115, 5.228], [2.429, 8.311, 7.606], [0.16, 5.985, 2.575], [0.747, 1.938, 1.24], [4.573, 7.578, 1.923], [6.388, 7.721, 4.238], [1.563, 3.434, 5.672], [4.946, 1.946, 3.536], [0.237, 5.815, 5.297], [1.39, 8.6, 2.629], [9.9, 0.348, 7.327], [2.82, 9.306, 0.224], [6.818, 6.473, 9.225], [3.822, 7.16, 9.229], [9.682, 4.52, 7.769]], "Si": [[1.882, 2.778, 0.492], [9.381, 6.224, 3.973], [1.452, 5.299, 1.931], [4.417, 4.785, 6.147], [0.519, 5.257, 9.073], [8.339, 9.953, 7.271], [6.737, 6.196, 4.866], [3.519, 2.224, 7.746], [0.544, 9.016, 3.882], [7.447, 9.62, 1.263], [3.541, 1.486, 2.789], [3.48, 8.748, 8.849], [6.325, 1.677, 2.709], [1.505, 3.164, 4.101], [5.838, 5.301, 8.849]]}}, "structure_relaxed_by_dft": {"cubic_cell_side_angstrom": 9.955, "positions_angstrom": {"Al": [[4.133, 6.261, 0.815], [2.868, 8.493, 1.771], [1.558, 9.756, 6.789], [8.244, 3.621, 4.288], [8.164, 7.519, 9.534], [3.147, 6.58, 7.64], [5.935, 0.375, 8.764], [1.242, 4.949, 6.41], [6.373, 2.74, 7.102], [5.325, 8.676, 3.018], [9.4, 1.625, 2.367], [8.088, 4.817, 7.063], [4.803, 2.949, 0.446], [7.846, 9.159, 4.189]], "N": [[4.531, 3.182, 6.663], [7.883, 5.4, 3.897], [1.148, 4.399, 0.488], [4.865, 4.752, 0.139], [3.336, 2.356, 1.346], [6.691, 9.897, 2.874]], "O": [[2.815, 0.974, 7.078], [9.204, 7.886, 4.076], [7.793, 9.648, 5.809], [6.155, 2.321, 1.277], [4.775, 9.289, 8.063], [7.641, 2.328, 3.338], [6.121, 9.712, 0.364], [2.431, 2.792, 8.852], [3.818, 9.771, 2.8], [9.863, 3.017, 3.671], [4.881, 1.925, 8.8], [2.986, 5.634, 6.029], [2.083, 4.342, 3.121], [7.394, 6.249, 6.352], [1.754, 5.611, 8.064], [6.811, 4.139, 8.179], [7.15, 1.216, 7.711], [8.077, 8.167, 1.201], [8.429, 0.897, 1.118], [4.84, 5.727, 7.507], [2.274, 1.769, 3.782], [2.512, 6.453, 1.522], [7.676, 3.416, 5.971], [7.962, 8.866, 8.399], [5.367, 5.27, 4.941], [9.598, 6.524, 9.448], [9.421, 0.261, 3.592], [1.384, 9.107, 5.2], [2.446, 8.312, 7.612], [0.161, 5.985, 2.569], [0.769, 1.917, 1.256], [4.567, 7.589, 1.911], [6.369, 7.722, 4.241], [1.567, 3.422, 5.67], [4.94, 1.957, 3.549], [0.209, 5.776, 5.29], [1.375, 8.634, 2.591], [9.921, 0.325, 7.316], [2.867, 9.329, 0.215], [6.789, 6.507, 9.226], [3.812, 7.145, 9.233], [9.675, 4.516, 7.761]], "Si": [[1.891, 2.761, 0.502], [9.362, 6.223, 3.963], [1.45, 5.289, 1.931], [4.407, 4.794, 6.153], [0.499, 5.247, 9.08], [8.352, 9.945, 7.274], [6.726, 6.197, 4.867], [3.528, 2.217, 7.758], [0.553, 9.023, 3.864], [7.441, 9.628, 1.266], [3.541, 1.49, 2.801], [3.511, 8.738, 8.85], [6.316, 1.679, 2.718], [1.497, 3.159, 4.098], [5.837, 5.318, 8.852]]}}, "run_times": ["a learned potential's quench at 7 K/ps in LAMMPS, 4 melts to a run, 4 runs (400 to 403 atoms): 3,384 to 3,427 s each on 4 vCPUs (Intel Xeon).", "a learned potential's quench of 6 small cells in LAMMPS (82 atoms): 209 s on 4 vCPUs (AMD EPYC).", "r²SCAN relaxation, 6 runs (77 to 82 atoms): 14 to 99 s each on 16 vCPUs (AMD EPYC, Intel Xeon).", "r²SCAN single point, 6 runs (77 to 82 atoms): 5 to 19 s each on 16 vCPUs (AMD EPYC, Intel Xeon).", "HSE06 single point, 6 runs (77 to 82 atoms): 11 to 22 s each on 16 vCPUs (AMD EPYC, Intel Xeon)."]}